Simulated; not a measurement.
{"series": "Reactions with AlH3 in the gas: exchange of ligands, by its Al–H, at a precursor's Br", "what_changes": "the precursor, which may be a fragment of one or the product of its earlier exchanges, and may never have been made", "about": "These values are gathered from the members' own records, and the series may have further members that aren't given here. A pair of members is compared in the methods that have both. The methods disagree on it if two put it in opposite orders, each by more than any stated margin, and it's otherwise too close to tell if one is within that margin. Signs are counted likewise. A percentage is null where the mean size is within the margin. Agreement between methods doesn't show that they're right.", "quantities": [{"quantity": "the reaction's enthalpy at 298 K, in kJ/mol", "methods_and_checks": ["Single points in def2-TZVPD in PySCF, on ωB97X-D3(BJ) structures (or in a few cases ωB97X-V's) that the learned potential OrbMol-v2 proposed, with harmonic thermal terms. Each is one reaction of free molecules in the gas, which was listed by rule, and the pair may react faster in another way. Against measurements on small molecules, ωB97M-V missed three of our five marks. Its reaction enthalpies are off by 7 kJ/mol on average (8%) in 27 cases with no transition metal, which passed, and by 20 (24%) in 14 with one, which missed. Its 16 rates of abstraction are off threefold on average, which passed. Its 12 other rates are off twentyfold, and their changes between like cases by 106%, which missed. The worst are its only two of transition metals: Ti(NMe2)4 with NH3 is ten million times too slow, for no known reason, and Fe(CO)4 with H2, which changes spin, 20,000 times too fast. Its 20 activation energies are off by 7 kJ/mol (42%), which missed. In that order CCSD(T), which lacks that Ti case, is off by 6%, 16%, elevenfold, eightfold and 21%. Four more cases have no calculated rate. Nearly all the rates are of silanes and germanes, and none is of Mo, W, Ru, Rh or Ir, nor of an exchange between centres, a silylation, an addition to an oxo or a transfer of O."], "members": [{"member": "BBr3 + AlH3 → BHBr2 + AlH2Br", "note": "Its own record has doubts.", "ωB97M-V": -99.7, "PW6B95-D3(BJ)": -99.9, "PBE0-D3(BJ)": -97.7, "r²SCAN-D4": -100.0}, {"member": "BH2Br + AlH3 → BH3 + AlH2Br", "note": "Its own record has doubts.", "ωB97M-V": -73.3, "PW6B95-D3(BJ)": -70.9, "PBE0-D3(BJ)": -69.6, "r²SCAN-D4": -72.0}, {"member": "BHBr2 + AlH3 → BH2Br + AlH2Br", "note": "Its own record has doubts.", "ωB97M-V": -85.2, "PW6B95-D3(BJ)": -84.2, "PBE0-D3(BJ)": -82.2, "r²SCAN-D4": -83.9}, {"member": "MoBr4 + AlH3 → MoHBr3 + AlH2Br (MoBr4 as a triplet) (MoHBr3 as a triplet)", "note": "Its own record has doubts.", "ωB97M-V": -51.5, "PW6B95-D3(BJ)": -37.5, "PBE0-D3(BJ)": -41.3, "r²SCAN-D4": -39.5}, {"member": "MoH(O)2Br + AlH3 → MoH2(O)2 + AlH2Br", "note": "Its own record has doubts.", "ωB97M-V": -12.7, "PW6B95-D3(BJ)": -5.0, "PBE0-D3(BJ)": -6.0, "r²SCAN-D4": -3.1}, {"member": "MoO2Br2 + AlH3 → MoH(O)2Br + AlH2Br", "note": "Its own record has doubts.", "ωB97M-V": -35.9, "PW6B95-D3(BJ)": -25.0, "PBE0-D3(BJ)": -25.2, "r²SCAN-D4": -20.4}, {"member": "NbBr5 + AlH3 → NbHBr4 + AlH2Br", "note": "Its own record has doubts.", "ωB97M-V": -75.7, "PW6B95-D3(BJ)": -59.5, "PBE0-D3(BJ)": -64.2, "r²SCAN-D4": -59.5}, {"member": "ScBr3 + AlH3 → ScHBr2 + AlH2Br", "note": "Its own record has doubts.", "ωB97M-V": 53.3, "PW6B95-D3(BJ)": 61.9, "PBE0-D3(BJ)": 61.2, "r²SCAN-D4": 65.1}, {"member": "ScH2Br + AlH3 → ScH3 + AlH2Br", "note": "Its own record has doubts.", "ωB97M-V": 66.4, "PW6B95-D3(BJ)": 71.9, "PBE0-D3(BJ)": 70.8, "r²SCAN-D4": 72.9}, {"member": "ScHBr2 + AlH3 → ScH2Br + AlH2Br", "note": "Its own record has doubts.", "ωB97M-V": 61.5, "PW6B95-D3(BJ)": 68.3, "PBE0-D3(BJ)": 67.5, "r²SCAN-D4": 70.5}, {"member": "SiBr4 + AlH3 → SiHBr3 + AlH2Br", "note": "Its own record has doubts.", "ωB97M-V": -81.3, "PW6B95-D3(BJ)": -81.8, "PBE0-D3(BJ)": -81.5, "r²SCAN-D4": -85.1}, {"member": "SiH2Br2 + AlH3 → SiH3Br + AlH2Br", "note": "Its own record has doubts.", "ωB97M-V": -74.2, "PW6B95-D3(BJ)": -74.7, "PBE0-D3(BJ)": -73.8, "r²SCAN-D4": -76.7}, {"member": "SiH3Br + AlH3 → SiH4 + AlH2Br", "note": "Its own record has doubts.", "ωB97M-V": -77.7, "PW6B95-D3(BJ)": -78.7, "PBE0-D3(BJ)": -77.7, "r²SCAN-D4": -81.3}, {"member": "SiHBr3 + AlH3 → SiH2Br2 + AlH2Br", "note": "Its own record has doubts.", "ωB97M-V": -75.6, "PW6B95-D3(BJ)": -75.9, "PBE0-D3(BJ)": -75.4, "r²SCAN-D4": -78.2}, {"member": "TaBr5 + AlH3 → TaHBr4 + AlH2Br", "note": "Its own record has doubts.", "ωB97M-V": -54.0, "PW6B95-D3(BJ)": -43.1, "PBE0-D3(BJ)": -47.5, "r²SCAN-D4": -46.6}, {"member": "TaH2Br3 + AlH3 → TaH3Br2 + AlH2Br", "note": "Its own record has doubts.", "ωB97M-V": -14.7, "PW6B95-D3(BJ)": -1.5, "PBE0-D3(BJ)": -5.4, "r²SCAN-D4": -1.0}, {"member": "TaH3Br2 + AlH3 → TaH4Br + AlH2Br", "note": "Its own record has doubts.", "ωB97M-V": 37.4, "PW6B95-D3(BJ)": 45.5, "PBE0-D3(BJ)": 45.5, "r²SCAN-D4": 46.5}, {"member": "TaHBr4 + AlH3 → TaH2Br3 + AlH2Br", "note": "Its own record has doubts.", "ωB97M-V": -23.9, "PW6B95-D3(BJ)": -15.8, "PBE0-D3(BJ)": -17.8, "r²SCAN-D4": -18.2}, {"member": "TiBr4 + AlH3 → TiHBr3 + AlH2Br", "ωB97M-V": 0.0, "PW6B95-D3(BJ)": 16.1, "PBE0-D3(BJ)": 15.8, "r²SCAN-D4": 23.4}, {"member": "TiH2Br2 + AlH3 → TiH3Br + AlH2Br", "note": "Its own record has doubts.", "ωB97M-V": 39.0, "PW6B95-D3(BJ)": 47.9, "PBE0-D3(BJ)": 47.4, "r²SCAN-D4": 52.6}, {"member": "TiH3Br + AlH3 → TiH4 + AlH2Br", "note": "Its own record has doubts.", "ωB97M-V": 44.3, "PW6B95-D3(BJ)": 51.9, "PBE0-D3(BJ)": 51.2, "r²SCAN-D4": 56.2}, {"member": "TiHBr3 + AlH3 → TiH2Br2 + AlH2Br", "note": "Its own record has doubts.", "ωB97M-V": 26.7, "PW6B95-D3(BJ)": 38.5, "PBE0-D3(BJ)": 38.3, "r²SCAN-D4": 44.6}, {"member": "WBr5 + AlH3 → WHBr4 + AlH2Br", "note": "Its own record has doubts.", "ωB97M-V": -91.7, "PW6B95-D3(BJ)": -79.1, "PBE0-D3(BJ)": -84.6, "r²SCAN-D4": -84.1}, {"member": "WH2Br3 + AlH3 → WH3Br2 + AlH2Br", "note": "Its own record has doubts.", "ωB97M-V": -50.1, "PW6B95-D3(BJ)": -40.8, "PBE0-D3(BJ)": -43.1, "r²SCAN-D4": -43.7}, {"member": "WH3Br2 + AlH3 → WH4Br + AlH2Br", "note": "Its own record has doubts.", "ωB97M-V": -6.9, "PW6B95-D3(BJ)": 0.6, "PBE0-D3(BJ)": -2.8, "r²SCAN-D4": -3.7}, {"member": "WHBr4 + AlH3 → WH2Br3 + AlH2Br", "note": "Its own record has doubts.", "ωB97M-V": -86.5, "PW6B95-D3(BJ)": -71.5, "PBE0-D3(BJ)": -76.8, "r²SCAN-D4": -73.8}], "agreement": {"margin": 4.0, "all methods": {"on_each_member's_sign": {"agree": 22, "disagree": 0, "too_close_to_tell": 4}, "on_each_pair's_order": {"agree": 292, "disagree": 4, "too_close_to_tell": 29}}, "PW6B95-D3(BJ) against ωB97M-V": {"on_each_member's_sign": {"agree": 23, "disagree": 0, "too_close_to_tell": 3}, "on_each_pair's_order": {"agree": 296, "disagree": 4, "too_close_to_tell": 25}, "mean_difference": 7.68, "mean_absolute_difference_as_percent_of_the_mean_size": 14.6, "mean_absolute_difference_in_changes_between_members_as_percent_of_their_mean_size": 10.1}, "PBE0-D3(BJ) against ωB97M-V": {"on_each_member's_sign": {"agree": 24, "disagree": 0, "too_close_to_tell": 2}, "on_each_pair's_order": {"agree": 298, "disagree": 1, "too_close_to_tell": 26}, "mean_difference": 6.43, "mean_absolute_difference_as_percent_of_the_mean_size": 12.0, "mean_absolute_difference_in_changes_between_members_as_percent_of_their_mean_size": 7.4}, "r²SCAN-D4 against ωB97M-V": {"on_each_member's_sign": {"agree": 22, "disagree": 0, "too_close_to_tell": 4}, "on_each_pair's_order": {"agree": 293, "disagree": 3, "too_close_to_tell": 29}, "mean_difference": 7.81, "mean_absolute_difference_as_percent_of_the_mean_size": 16.3, "mean_absolute_difference_in_changes_between_members_as_percent_of_their_mean_size": 13.3}}}, {"quantity": "the enthalpy of the fastest path's highest saddle over the free reactants at 298 K, in kJ/mol", "methods_and_checks": ["Single points in def2-TZVPD in PySCF, on ωB97X-D3(BJ) structures (or in a few cases ωB97X-V's) that the learned potential OrbMol-v2 proposed, with harmonic thermal terms. Each is one reaction of free molecules in the gas, which was listed by rule, and the pair may react faster in another way. Against measurements on small molecules, ωB97M-V missed three of our five marks. Its reaction enthalpies are off by 7 kJ/mol on average (8%) in 27 cases with no transition metal, which passed, and by 20 (24%) in 14 with one, which missed. Its 16 rates of abstraction are off threefold on average, which passed. Its 12 other rates are off twentyfold, and their changes between like cases by 106%, which missed. The worst are its only two of transition metals: Ti(NMe2)4 with NH3 is ten million times too slow, for no known reason, and Fe(CO)4 with H2, which changes spin, 20,000 times too fast. Its 20 activation energies are off by 7 kJ/mol (42%), which missed. In that order CCSD(T), which lacks that Ti case, is off by 6%, 16%, elevenfold, eightfold and 21%. Four more cases have no calculated rate. Nearly all the rates are of silanes and germanes, and none is of Mo, W, Ru, Rh or Ir, nor of an exchange between centres, a silylation, an addition to an oxo or a transfer of O."], "members": [{"member": "BBr3 + AlH3 → BHBr2 + AlH2Br", "note": "Its own record has doubts.", "ωB97M-V": -111.1, "PW6B95-D3(BJ)": -115.9, "PBE0-D3(BJ)": -115.9, "r²SCAN-D4": -116.3}, {"member": "MoBr4 + AlH3 → MoHBr3 + AlH2Br (MoBr4 as a triplet) (MoHBr3 as a triplet)", "note": "Its own record has doubts.", "ωB97M-V": -65.4, "PW6B95-D3(BJ)": -68.6, "PBE0-D3(BJ)": -68.5, "r²SCAN-D4": -53.4}, {"member": "MoH(O)2Br + AlH3 → MoH2(O)2 + AlH2Br", "note": "Its own record has doubts.", "ωB97M-V": -94.6, "PW6B95-D3(BJ)": -99.0, "PBE0-D3(BJ)": -99.8, "r²SCAN-D4": -97.9}, {"member": "MoO2Br2 + AlH3 → MoH(O)2Br + AlH2Br", "note": "Its own record has doubts.", "ωB97M-V": -75.7, "PW6B95-D3(BJ)": -75.9, "PBE0-D3(BJ)": -74.1, "r²SCAN-D4": -65.9}, {"member": "NbBr5 + AlH3 → NbHBr4 + AlH2Br", "note": "Its own record has doubts.", "ωB97M-V": -112.4, "PW6B95-D3(BJ)": -116.7, "PBE0-D3(BJ)": -115.1, "r²SCAN-D4": -103.9}, {"member": "SiBr4 + AlH3 → SiHBr3 + AlH2Br", "note": "Its own record has doubts.", "ωB97M-V": 5.3, "PW6B95-D3(BJ)": -7.4, "PBE0-D3(BJ)": -9.4, "r²SCAN-D4": -3.7}, {"member": "SiH2Br2 + AlH3 → SiH3Br + AlH2Br", "note": "Its own record has doubts.", "ωB97M-V": 0.5, "PW6B95-D3(BJ)": -12.2, "PBE0-D3(BJ)": -14.8, "r²SCAN-D4": -14.8}, {"member": "SiH3Br + AlH3 → SiH4 + AlH2Br", "note": "Its own record has doubts.", "ωB97M-V": 2.3, "PW6B95-D3(BJ)": -9.1, "PBE0-D3(BJ)": -12.3, "r²SCAN-D4": -12.8}, {"member": "SiHBr3 + AlH3 → SiH2Br2 + AlH2Br", "note": "Its own record has doubts.", "ωB97M-V": 7.0, "PW6B95-D3(BJ)": -6.1, "PBE0-D3(BJ)": -8.2, "r²SCAN-D4": -7.1}, {"member": "TaBr5 + AlH3 → TaHBr4 + AlH2Br", "note": "Its own record has doubts.", "ωB97M-V": -100.7, "PW6B95-D3(BJ)": -108.1, "PBE0-D3(BJ)": -105.5, "r²SCAN-D4": -95.9}, {"member": "TaH2Br3 + AlH3 → TaH3Br2 + AlH2Br", "note": "Its own record has doubts.", "ωB97M-V": -109.3, "PW6B95-D3(BJ)": -120.8, "PBE0-D3(BJ)": -121.5, "r²SCAN-D4": -114.8}, {"member": "WH2Br3 + AlH3 → WH3Br2 + AlH2Br", "note": "Its own record has doubts.", "ωB97M-V": -101.8, "PW6B95-D3(BJ)": -113.1, "PBE0-D3(BJ)": -113.3, "r²SCAN-D4": -110.8}], "agreement": {"margin": 4.0, "all methods": {"on_each_member's_sign": {"agree": 8, "disagree": 2, "too_close_to_tell": 2}, "on_each_pair's_order": {"agree": 54, "disagree": 1, "too_close_to_tell": 11}}, "PW6B95-D3(BJ) against ωB97M-V": {"on_each_member's_sign": {"agree": 8, "disagree": 2, "too_close_to_tell": 2}, "on_each_pair's_order": {"agree": 56, "disagree": 0, "too_close_to_tell": 10}, "mean_difference": -8.08, "mean_absolute_difference_as_percent_of_the_mean_size": 12.3, "mean_absolute_difference_in_changes_between_members_as_percent_of_their_mean_size": 9.1}, "PBE0-D3(BJ) against ωB97M-V": {"on_each_member's_sign": {"agree": 8, "disagree": 2, "too_close_to_tell": 2}, "on_each_pair's_order": {"agree": 57, "disagree": 0, "too_close_to_tell": 9}, "mean_difference": -8.54, "mean_absolute_difference_as_percent_of_the_mean_size": 13.4, "mean_absolute_difference_in_changes_between_members_as_percent_of_their_mean_size": 12.1}, "r²SCAN-D4 against ωB97M-V": {"on_each_member's_sign": {"agree": 8, "disagree": 1, "too_close_to_tell": 3}, "on_each_pair's_order": {"agree": 56, "disagree": 1, "too_close_to_tell": 9}, "mean_difference": -3.45, "mean_absolute_difference_as_percent_of_the_mean_size": 14.2, "mean_absolute_difference_in_changes_between_members_as_percent_of_their_mean_size": 20.4}}}]}